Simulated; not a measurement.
{"title": "A surface atom desorbs with its end groups (the surface: bare rutile SnO₂(110); the earlier steps: 4 × HF on one Sn; what leaves with it: F₄; the atom: Sn)", "sort": "a surface atom desorbs with its end groups", "series": [{"series": "A surface atom desorbs with its end groups (the earlier steps: 4 × HF on one cation; what leaves with it: F₄)", "what_changes": "the surface and its site", "here": "bare rutile SnO₂(110); Sn"}, {"series": "A surface atom desorbs with its end groups (the surface: bare rutile SnO₂(110); the earlier steps: 4 × HX on one Sn; what leaves with it: X₄; the atom: Sn)", "what_changes": "the halogen X", "here": "F"}], "method": "The structures were to be converged with r²SCAN+rVV10 on a slab, in VASP 6.6.1, after any search for them with a learned potential.", "no_result": "The potential found no product of an earlier step that holds together. ", "run_times": ["search for the lowest product with the learned potential PET-MAD and D3(BJ), 3 runs (146 to 150 atoms): 432 to 924 s each on 16 vCPUs (AMD EPYC, Intel Xeon).", "r²SCAN+rVV10 relaxation in VASP, with the learned potential PET-MAD choosing the steps (144 atoms): 1,036 s on 16 vCPUs (AMD EPYC).", "r²SCAN+rVV10 single point in VASP, after a rough start in RPBE, 4 runs (144 to 148 atoms): 334 to 600 s each on 32 vCPUs (AMD EPYC, Intel Xeon).", "r²SCAN+rVV10 relaxation of a molecule in VASP, with the learned potential PET-MAD choosing the steps (2 atoms): 112 s on 8 vCPUs (AMD EPYC).", "r²SCAN+rVV10 single point of a molecule in VASP, after a rough start in RPBE (2 atoms): 94 s on 8 vCPUs (AMD EPYC).", "r²SCAN+rVV10 relaxation in VASP, with the learned potential PET-MAD choosing the steps, 3 runs (146 to 148 atoms): 823 to 1,833 s each on 32 vCPUs (AMD EPYC)."]}